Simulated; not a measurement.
{"formula": "Zr6IrGe2", "space_group": "P-62m", "property": "orbital make-up of the electronic states", "method": {"name": "r²SCAN, with Löwdin's projections of the states", "program": "our DFT code", "known_error": "In our tests on 61 crystals, our DFT code and VASP agreed within 0.05 eV on a centre and 1 point on a share nine times in ten, but another choice of orbitals often changes a share by 10 to 60% of itself, and typically moves a centre by 0.1 eV, or by 0.3 for an early metal's d and 0.7 for a metal's p."}, "notes": ["Our DFT code projects the states on free atoms' orbitals, made orthogonal by Löwdin's method, and our own script averages over energy, so counts and shares are approximate.", "A shell's centre is the mean energy of the middle 80% of its filled states, over all its element's atoms, and its marks are the means around their 10% and 90% points. Its count includes its share of the bonds, so a formally empty shell has one too.", "Energies are from the Fermi level, and states are counted down to −12 eV, or −17 for Zr 4d, Ge 4s and Ge 4p. A shell may have gaps between its marks, so its centre is a mean and needn't be a level. Weight in a distant band can pull a mark far out, and the centre too.", "Densities of states are of both spins, and are converged to about 5%, except beside narrow peaks and in dips. Those at the Fermi level are averaged over about 0.1 eV, so beside a steep edge they take in its tail.", "The rest of the states lies in shells that aren't named, such as most elements' outer s, or in no orbital, as between the atoms. Most metals' empty p shells aren't projected on, so their neighbours' counts and shares take in part of that weight.", "These states are calculated without spin–orbit coupling, which would split Ir 5d."], "values": {"filled_shells": {"Zr 4d": {"electrons_per_atom": 3.1, "centre_eV": -1.7, "lower_mark_eV": -4.4, "upper_mark_eV": -0.2}, "Ir 5d": {"electrons_per_atom": 7.8, "centre_eV": -3.44, "lower_mark_eV": -4.1, "upper_mark_eV": -2.0}, "Ge 4s": {"electrons_per_atom": 1.4, "centre_eV": -8.69, "lower_mark_eV": -9.3, "upper_mark_eV": -6.5}, "Ge 4p": {"electrons_per_atom": 3.1, "centre_eV": -2.58, "lower_mark_eV": -4.1, "upper_mark_eV": -0.9}}, "states_at_the_fermi_level_per_eV_per_atom": 1.11, "mean_states_per_eV_per_atom_in_ranges_from_the_fermi_level": {"−1.5 to 0 eV": 0.98, "−0.3 to 0 eV": 1.22, "0 to 0.3 eV": 0.84, "0 to 1.5 eV": 0.57}, "shares_at_the_fermi_level_percent": {"Zr 4d": 76, "Ir 5d": 5, "Ge 4p": 5, "the rest": 14}, "states_at_the_fermi_level_per_eV_per_atom_of_its_element": {"Zr 4d": 1.25, "Ir 5d": 0.52, "Ge 4s": 0.013, "Ge 4p": 0.25}}, "structure": {"cell": {"a": 7.61, "c": 3.635}, "sites": [["Zr", "3f", 0.4113, 0, 0], ["Zr", "3g", 0.7423, 0, 0.5], ["Ir", "1a", 0, 0, 0], ["Ge", "2d", "1/3", "2/3", 0.5]], "relaxed_in": "r²SCAN", "starting_structure": "a guess, made by putting other elements into a known structure and scaling its cell"}, "ground_state": {"method": "r²SCAN", "program": "our DFT code", "energy_above_hull_meV_per_atom": 63, "magnetic_order": "none"}, "notes_on_the_results": {"notes": ["Within 1.5 eV of the Fermi level the density of states, per eV and atom and averaged over about 0.1 eV, is highest (1.29) at −0.65 eV. It stays above half of that from −1.23 to +0.38 eV. Within 1.5 eV of the Fermi level it is lowest (0.29) at −1.35 eV."]}, "run_times": {"this_property": ["Our DFT code, r²SCAN single point with density of states (9 atoms, 360 k-points, 1,800-point k-mesh for the density of states): 27 s on 16 vCPUs (AMD EPYC)."]}}